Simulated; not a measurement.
{"material": "C2/c Ta₂O₅(110) on Pm-3m SrTiO₃(100)", "family": "junctions of semiconductors and insulators", "design": {"substrate": "SrTiO3", "film": "Ta2O5", "fit": 1}, "method": "One abrupt interface between two stoichiometric slabs in vacuum, at 0 K, with the film strained to the substrate. Indices are on the axes of each space group's standard setting. Each crystal was relaxed beforehand in r²SCAN+rVV10 in VASP. The learned potential PET-MAD ranked its faces and endings, and with D3 chose the arrangement, and but for magnetic metals and some other magnets set the film's thinning and inner displacements and each slab's far face, which DFT holds as they are. r²SCAN+rVV10 in our DFT code (PAW, 480 eV, dipole correction) relaxed up to 6 Å on each side of the interface, and the same atoms of each slab alone, for up to three pairs of endings. The values are those of the pair with the highest work of separation less the cost of its two cuts, which is the potential's less what the bare slabs gain in DFT. Band edges are those of the unstrained bulk crystals in HSE06, plus any spin–orbit shift from r²SCAN in VASP, lined up by the atoms' potentials in each slab's middle, and followed to the interface along any field there.", "check_against_measurements": {"summary": "The valence offsets were compared with published measurements on 103 pairs, whatever face was measured, and the conduction offsets on 40, many of them derived from measured gaps. They were 0.91 and 0.93 eV off (root mean square). Half of the valence offsets were within 0.38 eV, but 19 missed by over 1 eV, and the worst by 3.9 eV. Sorted afterwards, those with a face that is said to be made neutral by a partly filled plane, or with a warning of a field, did no better than predicting no change, and those with a gap of over 6 eV were about 1.2 eV off. The work and the dipole are unchecked. About a fifth of the library was added after this comparison: most of its magnets, ordered alloys and semimetals, every crystal of over 24 atoms, and those with Pr, Nd or a noble gas.", "properties": {"valence offset": {"bar": "missed, with a mean error in a change of 0.92 eV, against a bar of 0.35 and 1.76 for predicting no change", "least_change_taken_as_resolved": "0.95 eV"}, "conduction offset": {"bar": "missed, with a mean error in a change of 0.70 eV, against a bar of 0.35 and 1.42 for predicting no change", "least_change_taken_as_resolved": "0.95 eV"}}}, "known_limit": "Our DFT code often warns that a k-mesh, which is shifted off Γ, lacks the crystal's symmetry. For 107 bulk crystals with that warning, the HSE06 gaps were within 0.1 eV of VASP's. Its effect on the slabs is untested.", "warnings": ["This is the B form of Ta₂O₅, which is made under pressure, and not the form of usual films.", "Nothing tests how far the two crystals would react in time, or whether this interface could be grown. Other faces, endings or oxygen contents can give very different values."], "caution": "Some of these results are doubtful; see the notes after them.", "substrate": {"formula": "SrTiO3", "space_group": "Pm-3m", "lattice_lengths_A": [3.902, 3.902, 3.902], "face": "(100)", "cells_in_the_ending": 1, "outer_planes_before_relaxing": "TiO₂, SrO at 2.0 Å", "on_the_relaxed_bare_face": "each element's outermost atom lies at a depth of 0.0 Å for O, 0.1 Å for Ti and 1.8 Å for Sr", "hse06_gap_eV": 3.34, "r2scan_rvv10_gap_without_spin_orbit_coupling_eV": 2.27, "spin_orbit_coupling_included": true, "bare_ionisation_energy_eV": 7.16, "bare_electron_affinity_eV": 3.82}, "film": {"formula": "Ta2O5", "space_group": "C2/c", "lattice_lengths_A": [12.798, 4.838, 5.511], "face": "(110)", "cells_in_the_ending": 1, "outer_planes_before_relaxing": "TaO₂, O₂ at 1.0 Å, TaO at 1.4 Å, TaO at 2.2 Å", "on_the_relaxed_bare_face": "each element's outermost atom lies at a depth of 0.0 Å for O and 0.5 Å for Ta", "note": "The lattice lengths are the unstrained crystal's, and the bare levels the strained film's.", "hse06_gap_eV": 4.69, "r2scan_rvv10_gap_without_spin_orbit_coupling_eV": 3.68, "spin_orbit_coupling_included": true, "bare_ionisation_energy_eV": 7.53, "bare_electron_affinity_eV": 2.84}, "fit": "2 cells of Ta₂O₅(110) on 5 of SrTiO₃(100), with [001] along [011], in 76.1 Å² and 237 atoms; the film is strained by +4.2% and −0.4% in the plane and −1.2% along its normal", "values": {"valence_offset_eV": -0.27, "conduction_offset_eV": 1.08, "work_of_separation_J_per_m2": 1.75, "shortest_distance_across_A": 1.78, "interface_dipole_eV": 0.1, "alignment": "straddling (type I), with the lower conduction edge in SrTiO₃ and the higher valence edge in SrTiO₃"}, "standard_errors": {}, "definitions": {"valence_offset_eV": "The film's valence edge less the substrate's.", "conduction_offset_eV": "The film's conduction edge less the substrate's.", "work_of_separation_J_per_m2": "The energy to part the interface into two relaxed slabs, with the film still strained.", "shortest_distance_across_A": "The shortest distance between an atom of the substrate and one of the film.", "interface_dipole_eV": "How far joining raises the film's levels against the substrate's, from where a common vacuum level puts them."}, "search": ["the learned potential PET-MAD, with D3's dispersion, relaxed 32 placings of 2 pairs of endings, and has a work of separation of 1.74 J/m² for this one", "SrTiO₃ ends, before relaxing and in one cell of its face, in TiO₂, SrO at 2.0 Å", "Ta₂O₅ ends, before relaxing and in one cell of its face, in TaO₂, O₂ at 1.0 Å, TaO at 1.4 Å, TaO at 2.2 Å"], "other_endings": ["in the same DFT with SrTiO₃ ending in SrO, TiO₂ at 2.0 Å, which ranks 0.14 J/m² behind: valence offset −0.10 eV, conduction offset +1.25 eV, dipole +2.84 eV and work of separation 1.62 J/m², with a bare ionisation energy of 4.59 eV for SrTiO₃ and Ta–O nearest across (its joined cell's furthest atom, of O, moved 0.72 Å)"], "bonding": "shortest distance across 1.78 Å (O–Ti, the film's atom first); contacts within 1.17 times their covalent radii and 0.7 Å of both atoms' shortest: O–Ti 5.3 per nm² at 1.78–2.05 Å, Ta–O 6.6 per nm² at 1.98–2.21 Å", "structure": {"cell_A": [[3.902, 3.902, 0.0], [-11.706, 7.804, 0.0], [0.0, 0.0, 50.4]], "symbols": "Sr O Ti O O Sr O Ti O O Sr O Ti O O Sr O Ti O O Sr O Ti O O Sr O Ti O O Sr O Ti O O Sr O Ti O O Sr O Ti O O Sr O Ti O O Sr O Ti O O Sr O Ti O O Sr O Ti O O Sr O Ti O O Sr O Ti O O Sr O Ti O O Sr O Ti O O Sr O Ti O O Sr O Ti O O Sr O Ti O O Sr O Ti O O Sr O Ti O O Sr O Ti O O Sr O Ti O O Sr O Ti O O O Ta O O O Ta O O Ta O O O Ta O O Ta O O O Ta O O Ta O O O Ta O O Ta O O O Ta O O Ta O O O Ta O O Ta O O O Ta O O Ta O O O Ta O O Ta O O O Ta O O Ta O O O Ta O O Ta O O O Ta O O Ta O O O Ta O O Ta O O O Ta O O Ta O O O Ta O O Ta O O O Ta O O Ta O O O Ta O", "substrate_atoms": 125, "positions_from_the_learned_potential_A": [[-7.8, 7.81, 7.14], [-5.86, 9.75, 6.93], [-5.85, 9.76, 8.83], [-7.81, 9.75, 8.88], [-5.85, 7.8, 8.88], [-7.8, 7.8, 10.89], [-5.85, 9.75, 10.84], [-5.85, 9.76, 12.78], [-7.8, 9.76, 12.78], [-5.85, 7.8, 12.78], [-7.8, 7.8, 14.73], [-5.85, 9.76, 14.73], [-5.85, 9.76, 16.68], [-7.8, 9.76, 16.68], [-5.85, 7.8, 16.68], [-7.8, 7.8, 18.63], [-5.85, 9.76, 18.63], [-5.84, 9.78, 20.59], [-7.8, 9.75, 20.63], [-5.84, 7.83, 20.58], [-7.74, 7.77, 22.46], [-5.66, 9.94, 22.51], [-5.85, 9.68, 24.54], [-7.66, 9.48, 24.2], [-5.46, 7.9, 24.12], [-3.9, 3.9, 7.14], [-1.95, 5.85, 6.93], [-1.95, 5.85, 8.83], [-3.9, 5.85, 8.88], [-1.95, 3.9, 8.88], [-3.9, 3.9, 10.89], [-1.95, 5.85, 10.84], [-1.95, 5.85, 12.78], [-3.9, 5.85, 12.78], [-1.95, 3.9, 12.78], [-3.9, 3.9, 14.73], [-1.95, 5.85, 14.73], [-1.95, 5.85, 16.68], [-3.9, 5.85, 16.68], [-1.95, 3.9, 16.68], [-3.9, 3.9, 18.63], [-1.95, 5.85, 18.63], [-1.93, 5.87, 20.56], [-3.87, 5.89, 20.63], [-1.99, 3.88, 20.58], [-3.95, 4.0, 22.44], [-1.73, 5.81, 22.55], [-2.04, 6.17, 24.43], [-3.82, 5.85, 24.03], [-1.98, 3.57, 24.98], [-3.9, 7.81, 7.14], [-5.86, 5.85, 6.93], [-5.85, 5.85, 8.83], [-7.81, 5.85, 8.88], [-1.95, 7.8, 8.88], [-3.9, 7.8, 10.89], [-5.85, 5.85, 10.84], [-5.85, 5.85, 12.78], [-7.8, 5.85, 12.78], [-5.85, 3.9, 12.78], [-3.9, 7.8, 14.73], [-5.85, 5.85, 14.73], [-5.85, 5.85, 16.68], [-7.8, 5.85, 16.68], [-5.85, 3.9, 16.68], [-3.9, 7.8, 18.63], [-5.85, 5.85, 18.63], [-5.87, 5.9, 20.61], [-7.79, 5.85, 20.46], [-5.78, 3.88, 20.56], [-3.84, 7.88, 22.39], [-6.0, 5.85, 22.45], [-5.61, 6.05, 24.6], [-7.61, 6.48, 24.8], [-5.85, 4.03, 24.34], [-11.7, 7.81, 7.14], [-9.76, 9.75, 6.93], [1.95, 1.95, 8.83], [-0.0, 1.95, 8.88], [-9.76, 7.8, 8.88], [-11.7, 7.8, 10.89], [-9.76, 9.75, 10.84], [1.95, 1.95, 12.78], [0.0, 1.95, 12.78], [-9.76, 7.8, 12.78], [0.0, 0.0, 14.73], [1.95, 1.95, 14.73], [1.95, 1.95, 16.68], [0.0, 1.95, 16.68], [-9.76, 7.8, 16.68], [0.0, 0.0, 18.63], [1.95, 1.95, 18.63], [-9.77, 9.71, 20.63], [-0.04, 1.96, 20.66], [-9.78, 7.82, 20.47], [-7.8, 11.55, 22.58], [-9.78, 9.55, 22.56], [1.66, 1.96, 24.48], [-0.11, 1.79, 24.22], [-9.71, 7.77, 24.78], [0.0, 3.9, 7.14], [-1.95, 1.95, 6.93], [-1.95, 1.95, 8.83], [-0.0, 5.85, 8.88], [1.95, 3.9, 8.88], [0.0, 3.9, 10.89], [-1.95, 1.95, 10.84], [-1.95, 1.95, 12.78], [-0.0, 5.85, 12.78], [1.95, 3.9, 12.78], [0.0, 3.9, 14.73], [-1.95, 1.95, 14.73], [-1.95, 1.95, 16.68], [-0.0, 5.85, 16.68], [1.95, 3.9, 16.68], [0.0, 3.9, 18.63], [-1.95, 1.95, 18.63], [-1.99, 1.94, 20.54], [0.01, 5.79, 20.47], [1.95, 3.9, 20.7], [-0.09, 3.87, 22.53], [-2.26, 2.08, 22.64], [-2.1, 1.81, 24.42], [-0.17, 5.48, 24.81], [1.92, 3.78, 24.24], [-7.64, 10.57, 43.47], [-3.36, 7.74, 42.9], [-4.73, 8.98, 43.37], [-6.78, 7.59, 42.46], [-4.4, 6.4, 42.33], [-6.44, 9.57, 42.28], [-6.5, 4.78, 41.56], [-9.64, 7.2, 41.43], [-6.01, 6.62, 41.05], [-7.88, 9.39, 40.96], [-5.32, 8.48, 40.6], [-7.54, 6.74, 39.9], [-9.09, 8.37, 39.91], [-4.64, 5.66, 39.86], [-3.08, 7.92, 38.87], [-4.58, 9.09, 38.86], [-9.98, 6.81, 38.81], [-8.2, 8.92, 38.14], [-5.71, 8.02, 37.86], [-1.87, 7.06, 37.66], [-7.81, 6.21, 37.37], [-5.17, 4.74, 36.91], [-7.2, 7.8, 36.62], [-3.37, 6.83, 36.42], [-6.72, 9.84, 36.14], [-8.84, 8.07, 35.51], [-4.49, 5.78, 35.38], [-5.99, 6.97, 35.37], [-4.33, 9.22, 34.46], [-9.73, 6.5, 34.45], [-5.39, 4.21, 34.33], [-3.6, 6.35, 33.69], [-6.96, 9.35, 33.41], [-3.12, 8.39, 33.21], [-9.06, 7.54, 32.92], [-6.42, 6.07, 32.46], [-8.45, 9.13, 32.17], [-4.62, 8.16, 31.97], [-2.12, 7.27, 31.69], [-4.27, 5.49, 31.06], [-5.74, 7.11, 30.97], [-7.26, 8.26, 30.94], [-9.55, 6.56, 29.78], [-5.04, 3.86, 29.97], [-6.71, 5.62, 29.79], [-5.04, 7.7, 29.2], [-2.38, 6.78, 28.97], [-8.2, 5.59, 28.7], [-4.43, 4.96, 28.51], [-8.17, 7.15, 27.53], [-3.77, 6.5, 27.62], [-6.33, 9.04, 26.29], [-3.71, 8.42, 27.24], [-5.23, 6.27, 26.32], [-7.91, 8.08, 25.93], [-9.06, 9.66, 26.27], [-1.78, 6.67, 43.47], [2.49, 3.83, 42.9], [1.13, 5.08, 43.37], [-0.93, 3.69, 42.46], [1.45, 2.5, 42.33], [-0.58, 5.67, 42.28], [-0.65, 0.88, 41.56], [-3.79, 3.3, 41.43], [-0.16, 2.72, 41.05], [-2.03, 5.49, 40.96], [0.53, 4.57, 40.6], [-1.69, 2.84, 39.9], [-3.23, 4.47, 39.91], [1.21, 1.76, 39.86], [2.77, 4.02, 38.87], [1.27, 5.19, 38.86], [-4.13, 2.91, 38.81], [-2.35, 5.02, 38.14], [0.15, 4.12, 37.86], [-7.73, 10.96, 37.66], [-1.95, 2.31, 37.37], [0.68, 0.84, 36.91], [-1.35, 3.9, 36.62], [2.49, 2.93, 36.42], [-0.87, 5.94, 36.14], [-2.99, 4.17, 35.51], [1.36, 1.88, 35.38], [-0.14, 3.06, 35.37], [1.52, 5.32, 34.46], [-3.88, 2.6, 34.45], [-11.24, 8.11, 34.33], [2.25, 2.44, 33.69], [-1.1, 5.45, 33.41], [2.73, 4.49, 33.21], [-3.2, 3.64, 32.92], [-0.57, 2.17, 32.46], [-2.6, 5.23, 32.17], [1.24, 4.26, 31.97], [-7.97, 11.17, 31.69], [-10.08, 9.36, 31.05], [0.08, 3.21, 30.97], [-1.41, 4.39, 30.93], [-3.62, 2.7, 30.03], [-10.95, 7.82, 29.96], [-0.81, 1.66, 29.9], [0.91, 3.78, 29.27], [-8.2, 10.63, 28.92], [-2.35, 1.89, 28.67], [-10.4, 8.92, 28.49], [-1.87, 3.56, 27.95], [1.94, 2.78, 27.83], [-0.05, 5.68, 27.54], [2.38, 4.68, 27.36], [0.43, 3.1, 26.51], [-0.91, 4.38, 26.53], [-2.47, 5.86, 26.35]], "relaxed_positions_A": [[-7.8, 7.81, 7.14], [-5.86, 9.75, 6.93], [-5.85, 9.76, 8.83], [-7.81, 9.75, 8.88], [-5.85, 7.8, 8.88], [-7.8, 7.8, 10.89], [-5.85, 9.75, 10.84], [-5.85, 9.76, 12.78], [-7.8, 9.76, 12.78], [-5.85, 7.8, 12.78], [-7.8, 7.8, 14.73], [-5.85, 9.76, 14.73], [-5.85, 9.76, 16.68], [-7.8, 9.76, 16.68], [-5.85, 7.8, 16.68], [-7.8, 7.8, 18.63], [-5.85, 9.76, 18.63], [-5.82, 9.78, 20.59], [-7.81, 9.75, 20.63], [-5.84, 7.83, 20.58], [-7.74, 7.78, 22.45], [-5.67, 9.94, 22.51], [-5.83, 9.69, 24.55], [-7.64, 9.46, 24.21], [-5.44, 7.91, 24.15], [-3.9, 3.9, 7.14], [-1.95, 5.85, 6.93], [-1.95, 5.85, 8.83], [-3.9, 5.85, 8.88], [-1.95, 3.9, 8.88], [-3.9, 3.9, 10.89], [-1.95, 5.85, 10.84], [-1.95, 5.85, 12.78], [-3.9, 5.85, 12.78], [-1.95, 3.9, 12.78], [-3.9, 3.9, 14.73], [-1.95, 5.85, 14.73], [-1.95, 5.85, 16.68], [-3.9, 5.85, 16.68], [-1.95, 3.9, 16.68], [-3.9, 3.9, 18.63], [-1.95, 5.85, 18.63], [-1.92, 5.87, 20.56], [-3.87, 5.89, 20.64], [-1.99, 3.88, 20.59], [-3.93, 3.99, 22.45], [-1.72, 5.82, 22.55], [-2.03, 6.18, 24.43], [-3.81, 5.84, 24.04], [-1.99, 3.55, 24.99], [-3.9, 7.81, 7.14], [-5.86, 5.85, 6.93], [-5.85, 5.85, 8.83], [-7.81, 5.85, 8.88], [-1.95, 7.8, 8.88], [-3.9, 7.8, 10.89], [-5.85, 5.85, 10.84], [-5.85, 5.85, 12.78], [-7.8, 5.85, 12.78], [-5.85, 3.9, 12.78], [-3.9, 7.8, 14.73], [-5.85, 5.85, 14.73], [-5.85, 5.85, 16.68], [-7.8, 5.85, 16.68], [-5.85, 3.9, 16.68], [-3.9, 7.8, 18.63], [-5.85, 5.85, 18.63], [-5.85, 5.89, 20.61], [-7.8, 5.85, 20.46], [-5.79, 3.89, 20.57], [-3.84, 7.88, 22.39], [-6.0, 5.86, 22.46], [-5.61, 6.05, 24.6], [-7.6, 6.49, 24.8], [-5.85, 4.04, 24.34], [-11.7, 7.81, 7.14], [-9.76, 9.75, 6.93], [1.95, 1.95, 8.83], [-0.0, 1.95, 8.88], [-9.76, 7.8, 8.88], [-11.7, 7.8, 10.89], [-9.76, 9.75, 10.84], [1.95, 1.95, 12.78], [0.0, 1.95, 12.78], [-9.76, 7.8, 12.78], [0.0, 0.0, 14.73], [1.95, 1.95, 14.73], [1.95, 1.95, 16.68], [0.0, 1.95, 16.68], [-9.76, 7.8, 16.68], [0.0, 0.0, 18.63], [1.95, 1.95, 18.63], [-9.76, 9.71, 20.62], [-0.05, 1.95, 20.66], [-9.78, 7.82, 20.47], [-7.8, 11.55, 22.58], [-9.78, 9.54, 22.57], [1.66, 1.95, 24.47], [-0.12, 1.78, 24.22], [-9.7, 7.78, 24.78], [0.0, 3.9, 7.14], [-1.95, 1.95, 6.93], [-1.95, 1.95, 8.83], [-0.0, 5.85, 8.88], [1.95, 3.9, 8.88], [0.0, 3.9, 10.89], [-1.95, 1.95, 10.84], [-1.95, 1.95, 12.78], [0.0, 5.85, 12.78], [1.95, 3.9, 12.78], [0.0, 3.9, 14.73], [-1.95, 1.95, 14.73], [-1.95, 1.95, 16.68], [0.0, 5.85, 16.68], [1.95, 3.9, 16.68], [0.0, 3.9, 18.63], [-1.95, 1.95, 18.63], [-1.98, 1.94, 20.54], [0.01, 5.8, 20.47], [1.94, 3.89, 20.7], [-0.1, 3.87, 22.54], [-2.27, 2.07, 22.65], [-2.09, 1.79, 24.42], [-0.19, 5.48, 24.81], [1.92, 3.77, 24.25], [-7.65, 10.56, 43.46], [-3.37, 7.73, 42.9], [-4.74, 8.97, 43.37], [-6.8, 7.58, 42.45], [-4.42, 6.39, 42.32], [-6.45, 9.56, 42.27], [-6.52, 4.77, 41.55], [-9.65, 7.19, 41.43], [-6.03, 6.61, 41.04], [-7.89, 9.38, 40.96], [-5.34, 8.47, 40.59], [-7.55, 6.73, 39.89], [-9.1, 8.36, 39.9], [-4.65, 5.65, 39.85], [-3.09, 7.91, 38.86], [-4.6, 9.08, 38.85], [-9.99, 6.8, 38.81], [-8.22, 8.91, 38.14], [-5.72, 8.02, 37.85], [-1.89, 7.05, 37.66], [-7.82, 6.2, 37.36], [-5.18, 4.73, 36.91], [-7.21, 7.79, 36.62], [-3.38, 6.82, 36.42], [-6.74, 9.83, 36.13], [-8.85, 8.06, 35.5], [-4.51, 5.77, 35.37], [-6.0, 6.96, 35.36], [-4.35, 9.21, 34.46], [-9.75, 6.49, 34.45], [-5.4, 4.2, 34.32], [-3.61, 6.34, 33.68], [-6.97, 9.34, 33.4], [-3.14, 8.38, 33.2], [-9.07, 7.53, 32.91], [-6.43, 6.06, 32.46], [-8.46, 9.12, 32.16], [-4.63, 8.15, 31.97], [-2.13, 7.26, 31.68], [-4.28, 5.5, 31.06], [-5.75, 7.1, 30.95], [-7.27, 8.25, 30.92], [-9.56, 6.55, 29.78], [-5.05, 3.85, 29.97], [-6.73, 5.61, 29.78], [-5.05, 7.68, 29.19], [-2.38, 6.79, 28.96], [-8.22, 5.59, 28.68], [-4.41, 4.96, 28.52], [-8.14, 7.17, 27.54], [-3.78, 6.5, 27.61], [-6.32, 9.06, 26.31], [-3.71, 8.42, 27.23], [-5.25, 6.27, 26.33], [-7.89, 8.09, 25.93], [-9.06, 9.66, 26.26], [-1.8, 6.66, 43.46], [2.48, 3.82, 42.9], [1.12, 5.07, 43.37], [-0.94, 3.68, 42.45], [1.44, 2.49, 42.32], [-0.6, 5.66, 42.27], [-0.66, 0.87, 41.55], [-3.8, 3.29, 41.43], [-0.17, 2.71, 41.04], [-2.04, 5.48, 40.96], [0.52, 4.56, 40.59], [-1.7, 2.83, 39.89], [-3.25, 4.46, 39.9], [1.2, 1.75, 39.85], [2.76, 4.01, 38.86], [1.26, 5.18, 38.85], [-4.14, 2.9, 38.81], [-2.36, 5.01, 38.14], [0.13, 4.11, 37.85], [-7.74, 10.95, 37.66], [-1.97, 2.3, 37.36], [0.67, 0.83, 36.91], [-1.36, 3.89, 36.62], [2.47, 2.92, 36.42], [-0.88, 5.93, 36.13], [-3.0, 4.16, 35.5], [1.35, 1.87, 35.37], [-0.15, 3.05, 35.36], [1.51, 5.31, 34.46], [-3.89, 2.59, 34.45], [-11.26, 8.1, 34.32], [2.24, 2.43, 33.68], [-1.12, 5.44, 33.4], [2.72, 4.48, 33.2], [-3.22, 3.63, 32.91], [-0.58, 2.16, 32.46], [-2.61, 5.22, 32.16], [1.22, 4.25, 31.97], [-7.99, 11.16, 31.68], [-10.09, 9.36, 31.06], [0.06, 3.2, 30.96], [-1.42, 4.38, 30.91], [-3.63, 2.69, 30.03], [-10.96, 7.81, 29.95], [-0.82, 1.65, 29.89], [0.9, 3.78, 29.26], [-8.21, 10.63, 28.91], [-2.37, 1.88, 28.67], [-10.4, 8.92, 28.49], [-1.87, 3.56, 27.97], [1.93, 2.78, 27.81], [-0.05, 5.69, 27.53], [2.36, 4.68, 27.34], [0.42, 3.09, 26.52], [-0.94, 4.38, 26.54], [-2.48, 5.84, 26.35]], "largest_force_eV_per_A": 0.012}, "notes_on_the_results": {"warnings": ["The joined cell has rearranged, moving an atom of O in Ta₂O₅ by 1.3 Å, and another search could end elsewhere.", "The crystals have begun to react or mix, and the values include that. These atoms have lost at least half of their shortest bonds to their own crystal, and are bonded to the other: 1 O of SrTiO₃ (from Ti to Ta) and 2 O of Ta₂O₅ (from Ta to Ti)."]}, "run_times": ["structure search with the learned potential PET-MAD and D3 (237 atoms): 903 s on 16 vCPUs (AMD EPYC).", "r²SCAN+rVV10 potentials and edges of a bulk crystal in our DFT code, 2 runs (5 to 14 atoms): 4 to 9 s each on 16 vCPUs (AMD EPYC, Intel Xeon).", "HSE06 band edges of a bulk crystal in our DFT code, 2 runs (5 to 14 atoms): 5 to 10 s each on 16 vCPUs (AMD EPYC, Intel Xeon).", "r²SCAN+rVV10 relaxation of a slab in our DFT code, 5 runs (112 to 237 atoms): 131 to 1,233 s each on 16 vCPUs (AMD EPYC).", "r²SCAN+rVV10 single point of a slab in our DFT code, 5 runs (112 to 237 atoms): 59 to 380 s each on 16 vCPUs (AMD EPYC)."]}